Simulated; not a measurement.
{"formula": "Pt2GaGe", "space_group": "P2_1/m", "property": "orbital make-up of the electronic states", "method": {"name": "r²SCAN, with Löwdin's projections of the states", "program": "our DFT code", "known_error": "In our tests on 61 crystals, our DFT code and VASP agreed within 0.05 eV on a centre and 1 point on a share nine times in ten, but another choice of orbitals often changes a share by 10 to 60% of itself, and typically moves a centre by 0.1 eV, or by 0.3 for an early metal's d and 0.7 for a metal's p."}, "notes": ["Our DFT code projects the states on free atoms' orbitals, made orthogonal by Löwdin's method, and our own script averages over energy, so counts and shares are approximate.", "A shell's centre is the mean energy of the middle 80% of its filled states, over all its element's atoms, and its marks are the means around their 10% and 90% points. Its count includes its share of the bonds, so a formally empty shell has one too.", "Energies are from the Fermi level, and states are counted down to −12 eV, or −17 for Ga 4s, Ga 4p, Ge 4s and Ge 4p. A shell may have gaps between its marks, so its centre is a mean and needn't be a level. Weight in a distant band can pull a mark far out, and the centre too.", "Densities of states are of both spins, and are converged to about 5%, except beside narrow peaks and in dips. Those at the Fermi level are averaged over about 0.1 eV, so beside a steep edge they take in its tail.", "The rest of the states lies in shells that aren't named, such as most elements' outer s, or in no orbital, as between the atoms. Most metals' empty p shells aren't projected on, so their neighbours' counts and shares take in part of that weight.", "These states are calculated without spin–orbit coupling, which would split Pt 5d."], "values": {"filled_shells": {"Pt 5d": {"electrons_per_atom": 8.9, "centre_eV": -3.98, "lower_mark_eV": -6.2, "upper_mark_eV": -2.1}, "Ga 4s": {"electrons_per_atom": 1.2, "centre_eV": -7.07, "lower_mark_eV": -9.5, "upper_mark_eV": -2.0}, "Ga 4p": {"electrons_per_atom": 2.1, "centre_eV": -4.11, "lower_mark_eV": -8.6, "upper_mark_eV": -0.8}, "Ge 4s": {"electrons_per_atom": 1.5, "centre_eV": -9.22, "lower_mark_eV": -11.7, "upper_mark_eV": -2.3}, "Ge 4p": {"electrons_per_atom": 2.6, "centre_eV": -4.43, "lower_mark_eV": -8.0, "upper_mark_eV": -0.8}}, "states_at_the_fermi_level_per_eV_per_atom": 0.19, "mean_states_per_eV_per_atom_in_ranges_from_the_fermi_level": {"−1.5 to 0 eV": 0.36, "−0.3 to 0 eV": 0.21, "0 to 0.3 eV": 0.26, "0 to 1.5 eV": 0.26}, "shares_at_the_fermi_level_percent": {"Pt 5d": 39, "Ge 4p": 23, "Ga 4p": 21, "Ge 4s": 7, "Ga 4s": 3, "the rest": 8}, "states_at_the_fermi_level_per_eV_per_atom_of_its_element": {"Pt 5d": 0.14, "Ga 4s": 0.026, "Ga 4p": 0.15, "Ge 4s": 0.05, "Ge 4p": 0.17}}, "structure": {"cell": {"a": 5.565, "b": 3.694, "c": 6.302, "beta": 90.49}, "sites": [["Pt", "2e", 0.0031, 0.25, 0.198], ["Pt", "2e", 0.5027, 0.25, 0.2977], ["Ga", "2e", 0.1851, 0.25, 0.5807], ["Ge", "2e", 0.6905, 0.25, 0.915]], "relaxed_in": "r²SCAN", "starting_structure": "a guess, made by putting other elements into another crystal's structure, and relaxing or resizing it with learned potentials"}, "ground_state": {"method": "r²SCAN", "program": "our DFT code", "energy_above_hull_meV_per_atom": 0, "magnetic_order": "none"}, "notes_on_the_results": {"notes": ["Within 1.5 eV of the Fermi level the density of states, per eV and atom and averaged over about 0.1 eV, is highest (0.48) at the lower end of that range. Within 1.5 eV of the Fermi level it is lowest (0.18) at −0.05 eV."]}, "run_times": {"this_property": ["Our DFT code, r²SCAN single point with density of states (8 atoms, 420 k-points, 2,376-point k-mesh for the density of states): 29 s on 16 vCPUs (AMD EPYC)."]}}